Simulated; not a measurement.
{"formula": "ZrCu7Ga5", "space_group": "Imm2", "property": "orbital make-up of the electronic states", "method": {"name": "r²SCAN, with Löwdin's projections of the states", "program": "our DFT code", "known_error": "In our tests on 61 crystals, our DFT code and VASP agreed within 0.05 eV on a centre and 1 point on a share nine times in ten, but another choice of orbitals often changes a share by 10 to 60% of itself, and typically moves a centre by 0.1 eV, or by 0.3 for an early metal's d and 0.7 for a metal's p."}, "notes": ["Our DFT code projects the states on free atoms' orbitals, made orthogonal by Löwdin's method, and our own script averages over energy, so counts and shares are approximate.", "A shell's centre is the mean energy of the middle 80% of its filled states, over all its element's atoms, and its marks are the means around their 10% and 90% points. Its count includes its share of the bonds, so a formally empty shell has one too.", "Energies are from the Fermi level, and states are counted down to −12 eV, or −17 for Zr 4d, Ga 4s and Ga 4p. A shell may have gaps between its marks, so its centre is a mean and needn't be a level. Weight in a distant band can pull a mark far out, and the centre too.", "Densities of states are of both spins, and are converged to about 5%, except beside narrow peaks and in dips. Those at the Fermi level are averaged over about 0.1 eV, so beside a steep edge they take in its tail.", "The rest of the states lies in shells that aren't named, such as most elements' outer s, or in no orbital, as between the atoms. Most metals' empty p shells aren't projected on, so their neighbours' counts and shares take in part of that weight."], "structure": {"cell": {"a": 4.987, "b": 8.363, "c": 8.48}, "sites": [["Zr", "2a", 0, 0, 0], ["Cu", "2b", 0, 0.5, 0.299], ["Cu", "4d", 0, 0.2724, 0.5017], ["Cu", "8e", 0.2487, 0.2528, 0.7556], ["Ga", "2a", 0, 0, 0.3519], ["Ga", "2a", 0, 0, 0.6643], ["Ga", "2b", 0, 0.5, 0.6869], ["Ga", "4d", 0, 0.3442, 0.0103]], "relaxed_in": "r²SCAN", "starting_structure": "a guess, made by putting other elements into another crystal's structure, and relaxing or resizing it with learned potentials"}, "values": {"filled_shells": {"Zr 4d": {"electrons_per_atom": 3.2, "centre_eV": -2.24, "lower_mark_eV": -6.1, "upper_mark_eV": -0.4}, "Cu 3d": {"electrons_per_atom": 9.7, "centre_eV": -3.43, "lower_mark_eV": -4.8, "upper_mark_eV": -2.2}, "Ga 4s": {"electrons_per_atom": 1.2, "centre_eV": -6.74, "lower_mark_eV": -10.3, "upper_mark_eV": -1.8}, "Ga 4p": {"electrons_per_atom": 2.5, "centre_eV": -3.91, "lower_mark_eV": -8.5, "upper_mark_eV": -0.7}}, "states_at_the_fermi_level_per_eV_per_atom": 0.27, "mean_states_per_eV_per_atom_in_ranges_from_the_fermi_level": {"−1.5 to 0 eV": 0.45, "−0.3 to 0 eV": 0.28, "0 to 0.3 eV": 0.25, "0 to 1.5 eV": 0.26}, "shares_at_the_fermi_level_percent": {"Ga 4p": 36, "Zr 4d": 25, "Cu 3d": 19, "Ga 4s": 6, "the rest": 14}, "states_at_the_fermi_level_per_eV_per_atom_of_its_element": {"Zr 4d": 0.89, "Cu 3d": 0.093, "Ga 4s": 0.04, "Ga 4p": 0.25}}, "ground_state": {"method": "r²SCAN", "program": "our DFT code", "energy_above_hull_meV_per_atom": 8, "magnetic_order": "none"}, "notes_on_the_results": {"notes": ["Within 1.5 eV of the Fermi level the density of states, per eV and atom and averaged over about 0.1 eV, is highest (0.71) at −1.20 eV. Within 1.5 eV of the Fermi level it is lowest (0.20) at +1.10 eV."]}, "run_times": {"this_property": ["Our DFT code, r²SCAN single point with density of states (13 atoms, 8×8×8 k-mesh, 15×15×15 k-mesh for the density of states): 2.6 min on 16 vCPUs (Intel Xeon)."]}}